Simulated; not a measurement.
{"formula": "CaLa3Co8P8", "space_group": "P4/mmm", "property": "plasma frequency and Fermi velocity", "method": {"name": "r²SCAN", "program": "The DFT code and BoltzTraP2 26.3.1", "known_error": "In our tests on 28 metals, its plasma frequencies missed the measured ones by 13% in the median and were mostly too high, most of all in the magnets Fe and FeSn, at 1.7 and 2.6 times the measured."}, "notes": ["BoltzTraP2 interpolated the bands from 180 irreducible k-points. The sums over the Fermi surface are at 300 K, without spin–orbit coupling. The plasma frequency is Drude's, unscreened. All electrons are taken to have one mean free path λ, which isn't calculated. Correlations that make electrons heavier are left out.", "These are the figures of the magnetic order that is given, and can change much with that order.", "The remaining notes are on the crystal's structure and ground state.", "r²SCAN can give a metal moments that are too large, or that the real one lacks, and can choose the wrong order."], "caution": "The crystal's structure or ground state is in some doubt; see the notes after the results.", "structure": {"cell": {"a": 3.818, "c": 21.24}, "sites": [["Ca", "1a", 0, 0, 0], ["La", "1b", 0, 0, 0.5], ["La", "2h", 0.5, 0.5, 0.2427], ["Co", "4i", 0, 0.5, 0.113], ["Co", "4i", 0, 0.5, 0.3711], ["P", "2g", 0, 0, 0.1649], ["P", "2g", 0, 0, 0.3192], ["P", "2h", 0.5, 0.5, 0.0611], ["P", "2h", 0.5, 0.5, 0.4228]], "relaxed_in": "r²SCAN", "starting_structure": "a guess, made by putting other elements into another crystal's structure, and relaxing or resizing it with learned potentials"}, "values": {"plasma_frequency_eV": 3.46, "rms_fermi_velocity_1e5_m_per_s": 3.71, "resistivity_times_mean_free_path_1e-16_ohm_m2": 16.3, "lowest_plasma_frequency_eV": 2.5, "highest_plasma_frequency_eV": 3.85, "resistivity_times_mean_free_path_along_best_axis_1e-16_ohm_m2": 13.7, "resistivity_times_mean_free_path_along_worst_axis_1e-16_ohm_m2": 26.0, "spin_polarisation_of_current_percent": 1}, "ground_state": {"method": "r²SCAN", "program": "dft", "energy_above_hull_meV_per_atom": 0, "magnetic_order": "ferrimagnetic", "kind_of_order_is_decided_in_this_method": false}, "notes_on_the_results": {"notes": ["The plasma frequency is 3.85 eV in the ab plane and 2.50 along c, with a root mean square of 3.46.", "The resistivity times λ is 13.7 × 10⁻¹⁶ Ω m² in the ab plane and 26.0 along c, with a harmonic mean of 16.3.", "The mean plasma frequency is 2.46 eV for the majority spin and 2.43 eV for the minority spin, which add in squares. In these sums the two spins have 0.26 and 0.26 states per eV and atom, with root-mean-square velocities of 3.74 and 3.68 × 10⁵ m/s. With one relaxation time, the current's spin polarisation is 1%, in favour of the majority spin.", "The remaining notes are on the crystal's structure and ground state.", "The magnetic order is undecided, since the lowest states are too close to rank with confidence."]}, "run_times": {"this_property": ["r²SCAN single point with band energies, 5 runs (20 atoms, 392 k-points, spin-polarised): from 57 s (bands at 44 k-points) to 3.6 min (bands at 320 k-points) on 16 vCPUs (AMD EPYC), summing to 11 min.", "BoltzTraP2, band interpolation and Boltzmann transport, 3 runs (20 atoms): from 7 s (24 bands, 84 irreducible k-points) to 9 s (24 bands, 180 irreducible k-points) on 4 vCPUs (AMD EPYC), summing to 25 s.", "Together these used 3.0 vCPU-hours."]}}